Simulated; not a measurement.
{"formula": "YInSn", "space_group": "P3m1", "property": "plasma frequency and Fermi velocity", "method": {"name": "r²SCAN", "program": "The DFT code and BoltzTraP2 26.3.1", "known_error": "In our tests on 28 metals, its plasma frequencies missed the measured ones by 13% in the median and were mostly too high, most of all in the magnets Fe and FeSn, at 1.7 and 2.6 times the measured."}, "notes": ["BoltzTraP2 interpolated the bands from 6569 irreducible k-points. The sums over the Fermi surface are at 300 K, without spin–orbit coupling. The plasma frequency is Drude's, unscreened. All electrons are taken to have one mean free path λ, which isn't calculated. Correlations that make electrons heavier are left out."], "values": {"plasma_frequency_eV": 1.79, "rms_fermi_velocity_1e5_m_per_s": 6.08, "resistivity_times_mean_free_path_1e-16_ohm_m2": 103, "lowest_plasma_frequency_eV": 1.74, "highest_plasma_frequency_eV": 1.81, "resistivity_times_mean_free_path_along_best_axis_1e-16_ohm_m2": 100, "resistivity_times_mean_free_path_along_worst_axis_1e-16_ohm_m2": 110}, "structure": {"cell": {"a": 4.559, "c": 4.571}, "sites": [["Y", "1a", 0, 0, 0], ["In", "1b", "1/3", "2/3", 0.3665], ["Sn", "1c", "2/3", "1/3", 0.614]], "relaxed_in": "r²SCAN", "starting_structure": "a guess, made by putting other elements into a known structure and scaling its cell"}, "ground_state": {"method": "r²SCAN", "program": "dft", "energy_above_hull_meV_per_atom": 138, "magnetic_order": "none"}, "notes_on_the_results": {"notes": ["The plasma frequency is 1.81 eV in the ab plane and 1.74 along c, with a root mean square of 1.79. On their own k-mesh, these sums have 0.091 states per eV and atom at the Fermi level.", "The resistivity times λ is 100 × 10⁻¹⁶ Ω m² in the ab plane and 110 along c, with a harmonic mean of 103."]}, "run_times": {"this_property": ["r²SCAN single point with band energies, 7 runs (3 atoms, 675 k-points): from 17 s (bands at 349 k-points) to 47 s (bands at 320 k-points) on 4 vCPUs (Intel Xeon), summing to 3.8 min.", "r²SCAN single point with band energies, 3 runs (3 atoms, 675 k-points): from 15 s (bands at 2,083 k-points) to 36 s (bands at 3,284 k-points) on 16 vCPUs (Intel Xeon), summing to 82 s.", "BoltzTraP2, band interpolation and Boltzmann transport, 4 runs (3 atoms, 3 bands): from 5 s (116 irreducible k-points) to 32 s (2,083 irreducible k-points) on 4 vCPUs (AMD EPYC), summing to 52 s.", "BoltzTraP2, band interpolation and Boltzmann transport (3 atoms, 3 bands, 6,569 irreducible k-points): 2.8 min on 32 vCPUs (AMD EPYC).", "Together these used 2.2 vCPU-hours."]}}